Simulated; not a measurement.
{"material": "Pm-3m VRh₃(110) on Pnma YScO₃(100)", "family": "metals on semiconductors and insulators", "design": {"substrate": "YScO3", "film": "VRh3", "fit": 1}, "method": "One abrupt interface between two stoichiometric slabs in vacuum, at 0 K, with the film strained to the substrate. Indices are on the axes of each space group's standard setting. Each crystal was relaxed beforehand in r²SCAN+rVV10 in VASP. The learned potential PET-MAD ranked its faces and endings, and with D3 chose the arrangement, and but for magnetic metals and some other magnets set the film's thinning and inner displacements and each slab's far face, which DFT holds as they are. r²SCAN+rVV10 in our DFT code (PAW, 480 eV, dipole correction) relaxed up to 6 Å on each side of the interface, and the same atoms of each slab alone, for up to three pairs of endings. The values are those of the pair with the highest work of separation less the cost of its two cuts, which is the potential's less what the bare slabs gain in DFT. Band edges are those of the unstrained bulk crystals in HSE06, plus any spin–orbit shift from r²SCAN in VASP, lined up by the atoms' potentials in each slab's middle, and followed to the interface along any field there.", "check_against_measurements": {"summary": "The barriers were compared with published measurements on 249 pairs, whatever face was measured and with a pair's two barriers related by its measured gap, and were 0.45 eV off for electrons and 0.53 for holes (root mean square), with the largest misses on wide gaps. Their differences between two substrates under one metal beat predicting none, though for electrons only narrowly without the gaps of over 5 eV, but those between two metals on one substrate didn't: they were 0.44 eV off against 0.38, though 70% of those measured at 0.2 eV or more had the right sign. The works were compared with those of 62 pairs, mostly from liquid drops on ceramics or glass and then raised by 28% (the median by which the solid metals' calculated surface energies exceed their liquids' measured surface tensions), and were 0.76 J/m² too high on average, most of all on nitrides, SiC and diamond, and their differences were worse than predicting none (1.04 against 0.54 J/m²). The dipole is unchecked. Where two metals' barriers were calculated to differ by 0.65 eV or more, the measured difference was typically a third of that, so a ranking of metals is the calculation's, and may not hold in real contacts. The 25 electron barriers that were calculated at 0.6 eV or less, with 1.5 eV or more for holes, were 0.5 eV too low on average. About a fifth of the library was added after this comparison: most of its magnets, ordered alloys and semimetals, every crystal of over 24 atoms, and those with Pr, Nd or a noble gas. Eleven electron barriers with those metals, seven of them Cr's, were then 0.77 eV off, or 0.43 without Cr on BN, which was 2.2 eV too low. Three more were stopped unfinished.", "properties": {"electron barrier": {"bar": "missed, with an error in a change of substrate of 0.63 eV, against a bar of 0.40 and 1.31 for predicting no change", "least_change_taken_as_resolved": "0.65 eV"}, "hole barrier": {"bar": "missed, with an error in a change of substrate of 0.80 eV, against a bar of 0.40 and 1.71 for predicting no change", "least_change_taken_as_resolved": "0.8 eV"}}, "failed": {"a barrier's change between two metals on one substrate": "an error of 0.44 eV, against a bar of 0.40 and 0.38 for predicting no change", "work of separation": "an error in a change of 1.04 J/m², against a bar of 0.45 and 0.54 for predicting no change"}}, "known_limit": "Against measurements of liquid metals on crystals with a gap, this method's works of separation did worse than predicting no change. They are those of ideal, clean faces, and can be many times the measured ones, above all on diamond, SiC and nitrides.", "warnings": ["Nothing tests how far the two crystals would react in time, or whether this interface could be grown. Other faces, endings or oxygen contents can give very different values."], "substrate": {"formula": "YScO3", "space_group": "Pnma", "lattice_lengths_A": [5.715, 7.888, 5.417], "face": "(100)", "cells_in_the_ending": 1, "outer_planes_before_relaxing": "O₂, YO at 0.8 Å, Sc₂ at 1.1 Å, YO at 1.4 Å", "on_the_relaxed_bare_face": "each element's outermost atom lies at a depth of 0.0 Å for O, 0.7 Å for Y and 0.9 Å for Sc", "hse06_gap_eV": 6.3, "r2scan_rvv10_gap_without_spin_orbit_coupling_eV": 5.03, "spin_orbit_coupling_included": true, "bare_ionisation_energy_eV": 7.09, "bare_electron_affinity_eV": 0.79}, "film": {"formula": "VRh3", "space_group": "Pm-3m", "lattice_lengths_A": [3.769, 3.769, 3.769], "face": "(110)", "cells_in_the_ending": 1, "outer_planes_before_relaxing": "VRh, Rh₂ at 1.3 Å, VRh at 2.7 Å", "on_the_relaxed_bare_face": "each element's outermost atom lies at a depth of 0.0 Å for Rh and 0.1 Å for V", "note": "The lattice lengths are the unstrained crystal's, and the bare levels the strained film's.", "bare_work_function_eV": 4.38}, "fit": "2 cells of VRh₃(110) on 1 of YScO₃(100), with [1-10] along [001], in 42.7 Å² and 110 atoms; the film is strained by +4.6% and +1.6% in the plane and −1.7% along its normal", "values": {"electron_barrier_eV": 2.6, "hole_barrier_eV": 3.7, "work_of_separation_J_per_m2": 2.5, "shortest_distance_across_A": 1.81, "interface_dipole_eV": 0.99}, "standard_errors": {}, "definitions": {"electron_barrier_eV": "The substrate's conduction edge less the Fermi level.", "hole_barrier_eV": "The Fermi level less the substrate's valence edge.", "work_of_separation_J_per_m2": "The energy to part the interface into two relaxed slabs, with the film still strained.", "shortest_distance_across_A": "The shortest distance between an atom of the substrate and one of the film.", "interface_dipole_eV": "How far joining raises the film's levels against the substrate's, from where a common vacuum level puts them."}, "search": ["the learned potential PET-MAD, with D3's dispersion, relaxed 32 placings of 3 pairs of endings, and has a work of separation of 2.74 J/m² for this one", "YScO₃ ends, before relaxing and in one cell of its face, in O₂, YO at 0.8 Å, Sc₂ at 1.1 Å, YO at 1.4 Å", "VRh₃ ends, before relaxing and in one cell of its face, in VRh, Rh₂ at 1.3 Å, VRh at 2.7 Å"], "other_endings": ["in the same DFT with VRh₃ ending in Rh, VRh at 1.3 Å, Rh₂ at 2.7 Å (the cut goes through a plane of Rh₂, and leaves it partly filled, with Rh), which ranks 0.50 J/m² behind: electron barrier 2.80 eV, hole barrier 3.50 eV, dipole +0.53 eV and work of separation 2.14 J/m², with a bare work function of 4.12 eV for VRh₃ and V–O nearest across (its joined cell's furthest atom, of Rh, moved 0.61 Å; less sure, for a rearranged bare slab)", "in the same DFT with VRh₃ ending in Rh₂, VRh at 1.3 Å, Rh₂ at 2.7 Å, which ranks 0.68 J/m² behind: electron barrier 3.03 eV, hole barrier 3.27 eV, dipole +0.52 eV and work of separation 1.82 J/m², with a bare work function of 4.34 eV for VRh₃ and Rh–O nearest across (its joined cell's furthest atom, of Rh, moved 0.63 Å)"], "bonding": "shortest distance across 1.81 Å (V–O, the film's atom first); contacts within 1.17 times their covalent radii and 0.7 Å of both atoms' shortest: V–O 4.7 per nm² at 1.81–1.82 Å, Rh–Sc 4.7 per nm² at 2.84 Å, Rh–Y 2.3 per nm² at 3.29 Å", "structure": {"cell_A": [[5.417, 0.0, 0.0], [0.0, 7.888, 0.0], [0.0, 0.0, 46.08]], "symbols": "O O Y O Sc Sc O Y O O O O Y O Sc Sc O Y O O O O Y O Sc Sc O Y O O O O Y O Sc Sc O Y O O O O Y O Sc Sc O Y O O O O Y O Sc Sc O Y O O O O Y O Sc Sc O Y O O Rh Rh V Rh Rh Rh V Rh Rh Rh V Rh Rh Rh V Rh Rh Rh V Rh Rh Rh V Rh Rh Rh V Rh Rh Rh V Rh Rh Rh V Rh Rh Rh V Rh", "substrate_atoms": 70, "positions_from_the_learned_potential_A": [[3.43, 3.81, 7.04], [3.43, 0.14, 7.05], [2.8, 5.92, 7.72], [0.57, 1.97, 7.49], [5.25, 0.12, 7.9], [5.25, 3.83, 7.9], [4.91, 5.92, 8.06], [2.65, 1.98, 8.06], [1.57, 4.49, 9.0], [1.57, 7.35, 9.0], [4.4, 3.44, 9.65], [4.4, 0.51, 9.65], [0.15, 5.92, 10.32], [1.99, 1.97, 10.32], [2.67, 0.02, 10.69], [2.67, 3.92, 10.69], [3.39, 5.92, 10.93], [5.3, 1.97, 11.08], [1.04, 4.48, 11.83], [1.05, 7.35, 11.83], [3.73, 3.41, 12.44], [3.73, 0.53, 12.44], [2.61, 5.92, 13.18], [0.7, 1.97, 13.22], [0.0, 0.0, 13.54], [0.0, 3.94, 13.54], [4.71, 5.92, 13.87], [2.81, 1.97, 13.91], [1.68, 4.48, 14.65], [1.68, 7.36, 14.65], [4.39, 3.41, 15.3], [4.39, 0.53, 15.3], [0.1, 5.92, 16.04], [2.01, 1.97, 16.08], [2.71, 0.0, 16.4], [2.71, 3.94, 16.4], [3.41, 5.92, 16.73], [5.31, 1.97, 16.77], [1.03, 4.48, 17.5], [1.03, 7.36, 17.5], [3.73, 3.41, 18.16], [3.73, 0.53, 18.16], [2.61, 5.92, 18.9], [0.7, 1.97, 18.93], [0.0, 0.0, 19.26], [0.0, 3.94, 19.26], [4.71, 5.92, 19.58], [2.81, 1.97, 19.62], [1.68, 4.48, 20.36], [1.68, 7.36, 20.36], [4.39, 3.42, 21.01], [4.39, 0.52, 21.02], [0.11, 5.92, 21.73], [2.02, 1.97, 21.81], [2.71, 7.89, 22.1], [2.71, 3.94, 22.1], [3.4, 5.92, 22.44], [5.31, 1.97, 22.46], [1.03, 4.47, 23.2], [1.04, 7.36, 23.2], [3.76, 3.41, 23.87], [3.76, 0.53, 23.87], [2.67, 5.92, 24.58], [0.61, 1.97, 24.63], [0.0, 7.83, 24.92], [0.0, 4.0, 24.92], [4.76, 5.91, 25.13], [2.7, 1.97, 25.28], [1.89, 4.17, 25.83], [1.89, 7.66, 25.83], [0.46, 1.98, 39.03], [3.05, 1.97, 39.04], [1.75, 0.01, 37.92], [4.46, 0.0, 37.77], [3.11, 1.97, 36.51], [0.38, 1.97, 36.51], [4.46, 0.0, 35.25], [1.75, 0.0, 35.2], [0.39, 1.97, 33.92], [3.1, 1.97, 33.92], [1.75, 0.0, 32.61], [4.46, 0.0, 32.61], [3.11, 1.97, 31.26], [0.38, 1.97, 31.27], [4.47, 0.05, 30.06], [1.74, 0.01, 30.08], [0.36, 1.98, 28.57], [3.01, 1.96, 28.5], [1.61, 7.79, 27.63], [4.42, 7.85, 27.56], [0.46, 5.92, 39.03], [3.05, 5.91, 39.04], [1.75, 3.95, 37.92], [4.46, 3.95, 37.77], [3.11, 5.92, 36.51], [0.38, 5.91, 36.51], [4.46, 3.95, 35.25], [1.75, 3.95, 35.2], [0.39, 5.92, 33.92], [3.1, 5.92, 33.92], [1.75, 3.95, 32.61], [4.46, 3.95, 32.61], [3.11, 5.92, 31.3], [0.38, 5.92, 31.31], [4.45, 3.9, 30.05], [1.74, 3.94, 30.08], [0.34, 5.9, 28.68], [3.03, 5.92, 28.64], [1.67, 4.04, 27.62], [4.4, 3.98, 27.56]], "relaxed_positions_A": [[3.43, 3.81, 7.04], [3.43, 0.14, 7.05], [2.8, 5.92, 7.72], [0.57, 1.97, 7.49], [5.25, 0.12, 7.9], [5.25, 3.83, 7.9], [4.91, 5.92, 8.06], [2.65, 1.98, 8.06], [1.57, 4.49, 9.0], [1.57, 7.35, 9.0], [4.4, 3.44, 9.65], [4.4, 0.51, 9.65], [0.15, 5.92, 10.32], [1.99, 1.97, 10.32], [2.67, 0.02, 10.69], [2.67, 3.92, 10.69], [3.39, 5.92, 10.93], [5.3, 1.97, 11.08], [1.04, 4.48, 11.83], [1.05, 7.35, 11.83], [3.73, 3.41, 12.44], [3.73, 0.53, 12.44], [2.61, 5.92, 13.18], [0.7, 1.97, 13.22], [0.0, 0.0, 13.54], [0.0, 3.94, 13.54], [4.71, 5.92, 13.87], [2.81, 1.97, 13.91], [1.68, 4.48, 14.65], [1.68, 7.36, 14.65], [4.39, 3.41, 15.3], [4.39, 0.53, 15.3], [0.1, 5.92, 16.04], [2.01, 1.97, 16.08], [2.71, 0.0, 16.4], [2.71, 3.94, 16.4], [3.41, 5.92, 16.73], [5.31, 1.97, 16.77], [1.03, 4.48, 17.5], [1.03, 7.36, 17.5], [3.73, 3.41, 18.16], [3.73, 0.53, 18.16], [2.61, 5.92, 18.9], [0.7, 1.97, 18.93], [0.0, 0.0, 19.26], [0.0, 3.94, 19.26], [4.71, 5.92, 19.58], [2.81, 1.97, 19.62], [1.68, 4.48, 20.36], [1.68, 7.36, 20.36], [4.38, 3.42, 21.0], [4.38, 0.53, 21.0], [0.1, 5.92, 21.76], [2.01, 1.97, 21.8], [2.71, 7.89, 22.1], [2.71, 3.94, 22.1], [3.38, 5.92, 22.41], [5.3, 1.97, 22.48], [1.03, 4.46, 23.2], [1.03, 7.37, 23.2], [3.76, 3.41, 23.86], [3.76, 0.53, 23.86], [2.66, 5.92, 24.57], [0.61, 1.97, 24.62], [-0.0, 7.83, 24.94], [-0.0, 4.0, 24.94], [4.76, 5.92, 25.06], [2.68, 1.97, 25.26], [1.9, 4.17, 25.81], [1.89, 7.67, 25.82], [0.49, 1.97, 39.07], [3.08, 1.97, 39.08], [1.79, 0.01, 37.96], [4.49, -0.0, 37.82], [3.14, 1.97, 36.55], [0.42, 1.97, 36.55], [4.49, 0.0, 35.29], [1.78, -0.0, 35.24], [0.43, 1.97, 33.96], [3.13, 1.97, 33.96], [1.78, -0.0, 32.65], [4.49, -0.0, 32.65], [3.14, 1.97, 31.31], [0.42, 1.97, 31.32], [4.51, 0.09, 30.06], [1.77, 0.02, 30.1], [0.41, 1.96, 28.61], [3.05, 1.98, 28.53], [1.74, 7.76, 27.62], [4.45, 7.84, 27.61], [0.49, 5.92, 39.07], [3.08, 5.91, 39.08], [1.79, 3.95, 37.96], [4.49, 3.94, 37.82], [3.14, 5.92, 36.55], [0.42, 5.91, 36.55], [4.49, 3.95, 35.29], [1.78, 3.94, 35.24], [0.43, 5.92, 33.96], [3.13, 5.92, 33.96], [1.78, 3.94, 32.65], [4.49, 3.94, 32.65], [3.13, 5.91, 31.34], [0.42, 5.92, 31.34], [4.49, 3.85, 30.06], [1.76, 3.92, 30.1], [0.43, 5.92, 28.69], [3.07, 5.91, 28.68], [1.78, 4.07, 27.62], [4.46, 3.99, 27.62]], "largest_force_eV_per_A": 0.036}, "run_times": ["structure search with the learned potential PET-MAD and D3 (110 atoms): 272 s on 16 vCPUs (AMD EPYC).", "r²SCAN+rVV10 potentials and edges of a bulk crystal in our DFT code (20 atoms): 13 s on 16 vCPUs (AMD EPYC).", "HSE06 band edges of a bulk crystal in our DFT code (20 atoms): 14 s on 60 vCPUs (AMD EPYC).", "r²SCAN+rVV10 relaxation of a slab in our DFT code, 7 runs (40 to 110 atoms): 32 to 1,298 s each on 16 vCPUs (AMD EPYC, Intel Xeon).", "r²SCAN+rVV10 single point of a slab in our DFT code, 7 runs (40 to 110 atoms): 40 to 444 s each on 16 vCPUs (AMD EPYC, Intel Xeon)."]}